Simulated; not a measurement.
{"formula": "LaPtGaAl2", "space_group": "I4mm", "property": "Bader charges", "method": {"name": "r²SCAN, with Bader's analysis of the density", "program": "our DFT code", "known_error": "In our tests on over 100 crystals, our DFT code's and VASP's mean charges of an element differed by 0.01 e in the median, and by about 0.3 e at most, in perchlorates, where our DFT code's match a calculation with all the electrons."}, "notes": ["A Bader charge is not an oxidation state: in a salt it's usually smaller, and in an alloy it also counts how the atoms share the space.", "Our own script averages the atoms' charges, and gives any maximum of the density on a bond between two like atoms of a non-metal or metalloid to those atoms.", "Electrons between the atoms, as in an electride, count as an atom's unless the density has a maximum there.", "The values leave out spin–orbit coupling."], "structure": {"cell": {"a": 4.298, "c": 10.862}, "sites": [["La", "2a", 0, 0, 0], ["Pt", "2a", 0, 0, 0.3553], ["Ga", "2a", 0, 0, 0.5883], ["Al", "4b", 0, 0.5, 0.2403]], "relaxed_in": "r²SCAN", "starting_structure": "a guess, made by putting other elements into another crystal's structure, and relaxing or resizing it with learned potentials"}, "values": {"mean_charges_e": {"La": 1.52, "Pt": -3.13, "Ga": -1.27, "Al": 1.44}, "mean_basin_volumes_Å3": {"La": 22.1, "Pt": 34.2, "Ga": 23.9, "Al": 10.1}}, "ground_state": {"method": "r²SCAN", "program": "our DFT code", "energy_above_hull_meV_per_atom": 0, "magnetic_order": "none"}, "run_times": {"this_property": ["Our DFT code, r²SCAN single point with Bader charges (5 atoms, 864 k-points): 18 s on 4 vCPUs (AMD EPYC)."]}}